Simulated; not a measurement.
{"formula": "KEuSiSe4", "space_group": "P2_1/m", "property": "relaxed structure and formation energy", "method": {"name": "r²SCAN+rVV10", "program": "dft"}, "notes": ["The hull is built from a list of measured and predicted phases of these elements, in the same method. Most of those were relaxed by a learned potential and then loosely by DFT, which in a few left the potential's cell as it was.", "A label such as Se1 counts that element's sites, in the structure's order.", "r²SCAN can make the volume of a compound of divalent Eu 5% too small."], "caution": "Some of these results are doubtful; see the notes after them.", "values": {"formation_energy_eV_per_atom": -1.306, "energy_above_hull_meV_per_atom": 4, "cohesive_energy_eV_per_atom": 4.01, "band_gap_eV": 0.0, "states_at_fermi_level_per_eV_per_atom": 0.62, "unenhanced_sommerfeld_coefficient_mJ_per_K2_per_mol_of_atoms": 1.47, "density_g_per_cm3": 4.6, "volume_Å3_per_atom": 27.57, "magnetic_order": "antiferromagnetic", "kind_of_order_is_decided_in_this_method": true, "net_moment_μB_per_formula_unit": 0.0, "dimensions_of_bonding": 3, "is_polar": false, "nearest_neighbours_Å": {"Si–Se": 2.23, "Eu–Se": 3.0, "K–Se": 3.33}, "neighbours": {"K": "8 Se at 3.33 to 3.45 Å", "Eu": "8 Se at 3.00 to 3.35 Å", "Si": "4 Se (1 at 2.23, 1 at 2.26 and 2 at 2.29 Å) [SiSe₄ tetrahedron, angles 92 to 116°]", "Se1": "1 Si at 2.26 Å, 3 Eu (1 at 3.05 and 2 at 3.35 Å) and 1 K at 3.45 Å", "Se2": "1 Si at 2.23 Å, 1 Eu at 3.00 Å and 3 K (1 at 3.33 and 2 at 3.36 Å)", "Se3": "1 Si at 2.29 Å, 2 Eu at 3.09 and 3.11 Å and 2 K at 3.41 and 3.43 Å"}, "shortest_distances_of_other_pairs_Å": {"Eu–Si": 3.55, "K–Si": 3.97}, "lowest_mixture_of_other_formulas": [{"formula": "K2SiSe4", "space_group": "P2_1/c", "share_of_atoms": 0.467, "formation_energy_eV_per_atom": -0.988, "structure_is_by_analogy": true}, {"formula": "Eu3Si2Se7", "space_group": "P3", "share_of_atoms": 0.457, "formation_energy_eV_per_atom": -1.503, "structure_is_from": "our own calculations"}, {"formula": "KEu3Se4", "space_group": "P6_3/mmc", "share_of_atoms": 0.076, "formation_energy_eV_per_atom": -2.129, "structure_is_by_analogy": true}], "energy_above_that_mixture_meV_per_atom": 4}, "structure": {"cell": {"a": 7.026, "b": 6.359, "c": 9.038, "beta": 107.05}, "sites": [["K", "2e", 0.2278, 0.25, 0.4372], ["Eu", "2e", 0.2583, 0.25, 0.9449], ["Si", "2e", 0.7296, 0.25, 0.8143], ["Se", "2e", 0.8983, 0.25, 0.0689], ["Se", "2e", 0.9165, 0.25, 0.6529], ["Se", "4f", 0.4934, 0.5098, 0.7656]], "relaxed_in": "r²SCAN+rVV10", "before_relaxation": {"source": "a guess, made by putting other elements into another crystal's structure, and relaxing or resizing it with learned potentials", "space_group": "P2_1", "cell": {"a": 6.836, "b": 7.036, "c": 9.118, "beta": 107.68}, "sites": [["K", "2a", 0.2426, 0, 0.4367], ["Eu", "2a", 0.2685, 0.0265, 0.9467], ["Si", "2a", 0.28, 0.4736, 0.1775], ["Se", "2a", 0.0804, 0.4257, 0.9313], ["Se", "2a", 0.0879, 0.4693, 0.3385], ["Se", "2a", 0.4712, 0.744, 0.2092], ["Se", "2a", 0.4746, 0.7438, 0.7701]]}}, "notes_on_the_results": {"notes": ["DFT reaches this structure both by itself and after a learned potential has taken the relaxation's first steps. No distortion of lower symmetry was looked for, except any that an order of spins or orbitals brings, so the crystal may be unstable against one.", "The states at the Fermi level are averaged over about 0.1 eV. Its bands overlap so little that this average may be what gives it most of them, so they and the Sommerfeld coefficient are only rough.", "The crystal's relaxation began in space group P2_1 with 14 atoms in the primitive cell, and ended within 0.03 Å of the higher symmetry of space group P2_1/m.", "Through its 8 Se, Eu shares edges with 4 Eu and 4 Si, and corners with 2 Eu. Through its 4 Se, Si shares edges with 4 Eu. That count leaves out K.", "The formation energy is relative to bcc K, distorted bcc Eu (antiferromagnetic in r²SCAN+rVV10), diamond Si and trigonal Se.", "Another structure of this formula, one built by analogy with a form of KPrSiSe₄, in space group P2_1, lies 5 meV per atom above the crystal, which counts as a tie, and its volume is about 2% larger.", "It has no gap, as the valence and conduction bands overlap, by at least 0.05 eV. r²SCAN puts europium's filled 4f states too high, which often closes a gap. In that functional the crystal's electrons nearly fill whole bands, so the real one may well be a semiconductor.", "r²SCAN+rVV10 can choose the wrong magnetic order in a metal."], "on_the_method": {"known_error": "On compounds with a large volume per atom in our tests, it missed measured formation enthalpies by 0.06 eV per atom and volumes by 1.7% on average. Its competing phases and elements may have used any of our builds. Put on one zero, their energies agreed within 0.13 meV per atom in nine of ten, but about one magnetic run in fifty ended in another state."}}, "run_times": {"relaxation_and_ground_state": ["The learned potential PET-OMat, first guess at the structure, which DFT may not use (14 atoms): 7 s on 4 vCPUs (AMD EPYC).", "r²SCAN+rVV10 single point, 2 runs (14 atoms, 24 k-points, spin-polarised): 39 to 58 s each on 4 vCPUs (Intel Xeon).", "r²SCAN+rVV10 single point, 20 runs (spin-polarised, light settings): from 11 s (14 atoms, 80 k-points) to 44 s (28 atoms, 40 k-points) on 16 vCPUs, summing to 8.2 min.", "r²SCAN+rVV10 relaxation, 8 runs (spin-polarised): from 36 s (14 atoms, 36 k-points, 5 steps) to 6.4 min (28 atoms, 60 k-points, 5 steps) on 16 vCPUs (Intel Xeon), summing to 24 min.", "r²SCAN+rVV10 single point (28 atoms, 50 k-points, spin-polarised, light settings): 2.2 min on 16 vCPUs (Intel Xeon).", "r²SCAN+rVV10 relaxation, 3 runs (28 atoms, spin-polarised): from 35 min (120 k-points, 2 steps) to 42 min (60 k-points, 5 steps) on 32 vCPUs, summing to 1.9 h.", "r²SCAN+rVV10 single point with band energies (28 atoms, 120 k-points, bands at 178 k-points, spin-polarised): 8.2 min on 16 vCPUs (Intel Xeon).", "Together these used 71 vCPU-hours."]}}